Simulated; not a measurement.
{"formula": "La3PdGa5O14", "space_group": "P321", "property": "effective masses", "method": {"name": "r²SCAN without spin–orbit coupling or phonons, as the bare bands' conductivity masses, averaged over each edge's carriers at 300 K", "program": "The DFT code and BoltzTraP2 26.3.1"}, "notes": ["A carrier's mass is the harmonic mean over directions.", "The distance to the next band is the least at one k-point, among the states within 0.1 eV of the edge.", "Coordinates of k are in the reciprocal axes of the conventional cell.", "The remaining notes are on the crystal's structure and ground state.", "In our tests on compounds of Rh, Ir, Pd, Pt or Au with oxygen or a halogen, the gap in r²SCAN was typically 30 to 50% narrower than HSE06's, which may itself be too wide."], "caution": "Some of these results are doubtful; see the notes after them.", "structure": {"cell": {"a": 8.23, "c": 5.162}, "sites": [["La", "3e", 0.4221, 0, 0], ["Pd", "1a", 0, 0, 0], ["Ga", "2d", "1/3", "2/3", 0.4696], ["Ga", "3f", 0.7586, 0, 0.5], ["O", "2d", "1/3", "2/3", 0.8193], ["O", "6g", 0.0814, 0.2206, 0.7615], ["O", "6g", 0.1475, 0.6905, 0.305]], "relaxed_in": "r²SCAN", "starting_structure": "a guess, made by putting other elements into another crystal's structure, and relaxing or resizing it with learned potentials"}, "values": {"electron_mass_mₑ": 6.0, "electron_masses_by_direction_mₑ": {"in the ab plane": 43, "along c": 2.2}, "electron_density_of_states_mass_mₑ": 14, "effective_density_of_conduction_states_at_300_K_per_cm3": 1.3e+21, "conduction_bottom_at": "near k = (0.29, 0.35, 0.28)", "distance_to_the_next_conduction_band_eV": 0.01, "hole_mass_mₑ": 5.6, "hole_masses_by_direction_mₑ": {"in the ab plane": 20, "along c": 2.3}, "hole_density_of_states_mass_mₑ": 11, "effective_density_of_valence_states_at_300_K_per_cm3": 9e+20, "valence_top_at": "Γ", "distance_to_the_next_valence_band_eV": 0.0}, "ground_state": {"method": "r²SCAN", "program": "dft", "energy_above_hull_meV_per_atom": 0, "magnetic_order": "none"}, "notes_on_the_results": {"notes": ["Two bands meet at the valence top."], "on_the_method": {"known_error": "We have no test on bands as narrow as its electrons' and holes', whose masses depend strongly on the functional, and whose real carriers often hop as small polarons."}}, "run_times": {"this_property": ["r²SCAN single point with band energies, 5 runs (23 atoms, 36 k-points): from 13 s (bands at 31 k-points) to 83 s (bands at 320 k-points) on 16 vCPUs (AMD EPYC), summing to 4.5 min.", "r²SCAN single point with band energies (23 atoms, 36 k-points, bands at 2 k-points): 25 s on 4 vCPUs (AMD EPYC).", "BoltzTraP2, band interpolation and Boltzmann transport (23 atoms, 5 bands, 436 irreducible k-points): 4 s on 4 vCPUs (Intel Xeon).", "Together these used 73 vCPU-minutes."]}}